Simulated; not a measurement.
{"formula": "Fr2MnFe(CN)6", "space_group": "Fm-3m", "property": "Bader charges", "method": {"name": "r²SCAN, with Bader's analysis of the density", "program": "our DFT code", "known_error": "In our tests on over 100 crystals, our DFT code's and VASP's mean charges of an element differed by 0.01 e in the median, and by about 0.3 e at most, in perchlorates, where our DFT code's match a calculation with all the electrons."}, "notes": ["A Bader charge is not an oxidation state: in a salt it's usually smaller, and in an alloy it also counts how the atoms share the space.", "Our own script averages the atoms' charges, and gives any maximum of the density on a bond between two like atoms of a non-metal or metalloid to those atoms.", "The values leave out spin–orbit coupling.", "The remaining notes are on the crystal's structure and ground state.", "Nearly all the compounds of Fr from which the hull is built are copies of like elements' compounds, so a missing competing phase is likelier than usual.", "r²SCAN can choose the wrong magnetic order, or give one to a crystal that really has none."], "caution": "The crystal's structure or ground state is in some doubt; see the notes after the results.", "values": {"mean_charges_e": {"Fr": 0.92, "Mn": 1.6, "Fe": 1.04, "C": 0.81, "N": -1.56}, "mean_basin_volumes_Å3": {"Fr": 43.7, "Mn": 9.9, "Fe": 7.8, "C": 10.2, "N": 20.5}}, "structure": {"cell": {"a": 10.509}, "sites": [["Fr", "8c", 0.25, 0.25, 0.25], ["Mn", "4a", 0, 0, 0], ["Fe", "4b", 0.5, 0.5, 0.5], ["C", "24e", 0.3212, 0, 0], ["N", "24e", 0.2099, 0, 0]], "relaxed_in": "r²SCAN", "starting_structure": "a guess, made by putting other elements into another crystal's structure, with its cell estimated from like compounds, by learned potentials and a fit to DFT's volumes"}, "ground_state": {"method": "r²SCAN", "program": "our DFT code", "energy_above_hull_meV_per_atom": 0, "magnetic_order": "ferromagnetic"}, "notes_on_the_results": {"notes": ["The remaining notes are on the crystal's structure and ground state.", "The spins lie 7.4 Å or more apart and hardly couple, so they would be paramagnetic at all but the lowest temperatures.", "Without a U, the gap in r²SCAN of a compound with moments on an open d shell can be several times too narrow."]}, "run_times": {"this_property": ["Our DFT code, r²SCAN single point with Bader charges (16 atoms, 128 k-points, spin-polarised): 42 s on 4 vCPUs (Intel Xeon)."]}}